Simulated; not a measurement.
{"material": "Fm-3m Mg₂Sn(111) on Aea2 Si₂CN₄(100)", "family": "junctions of semiconductors and insulators", "design": {"substrate": "Si2CN4", "film": "Mg2Sn", "fit": 1}, "method": "One abrupt interface between two stoichiometric slabs in vacuum, at 0 K, with the film strained to the substrate. Indices are on the axes of each space group's standard setting. Each crystal was relaxed beforehand in r²SCAN+rVV10 in VASP. The learned potential PET-MAD ranked its faces and endings, and with D3 chose the arrangement, and but for magnetic metals and some other magnets set the film's thinning and inner displacements and each slab's far face, which DFT holds as they are. r²SCAN+rVV10 in our DFT code (PAW, 480 eV, dipole correction) relaxed up to 6 Å on each side of the interface, and the same atoms of each slab alone, for up to three pairs of endings. The values are those of the pair with the highest work of separation less the cost of its two cuts, which is the potential's less what the bare slabs gain in DFT. Band edges are those of the unstrained bulk crystals in HSE06, plus any spin–orbit shift from r²SCAN in VASP, lined up by the atoms' potentials in each slab's middle, and followed to the interface along any field there.", "check_against_measurements": {"summary": "The valence offsets were compared with published measurements on 103 pairs, whatever face was measured, and the conduction offsets on 40, many of them derived from measured gaps. They were 0.91 and 0.93 eV off (root mean square). Half of the valence offsets were within 0.38 eV, but 19 missed by over 1 eV, and the worst by 3.9 eV. Sorted afterwards, those with a face that is said to be made neutral by a partly filled plane, or with a warning of a field, did no better than predicting no change, and those with a gap of over 6 eV were about 1.2 eV off. The work and the dipole are unchecked. About a fifth of the library was added after this comparison: most of its magnets, ordered alloys and semimetals, every crystal of over 24 atoms, and those with Pr, Nd or a noble gas.", "properties": {"valence offset": {"bar": "missed, with a mean error in a change of 0.92 eV, against a bar of 0.35 and 1.76 for predicting no change", "least_change_taken_as_resolved": "0.95 eV"}, "conduction offset": {"bar": "missed, with a mean error in a change of 0.70 eV, against a bar of 0.35 and 1.42 for predicting no change", "least_change_taken_as_resolved": "0.95 eV"}}}, "known_limit": "Our DFT code often warns that a k-mesh, which is shifted off Γ, lacks the crystal's symmetry. For 107 bulk crystals with that warning, the HSE06 gaps were within 0.1 eV of VASP's. Its effect on the slabs is untested.", "warnings": ["Nothing tests how far the two crystals would react in time, or whether this interface could be grown. Other faces, endings or oxygen contents can give very different values."], "caution": "Some of these results are doubtful; see the notes after them.", "substrate": {"formula": "Si2CN4", "space_group": "Aea2", "lattice_lengths_A": [5.447, 13.937, 4.835], "face": "(100)", "cells_in_the_ending": 1, "outer_planes_before_relaxing": "SiN, CN₂ at 0.7 Å, SiN at 1.3 Å, SiN at 2.8 Å", "on_the_relaxed_bare_face": "each element's outermost atom lies at a depth of 0.0 Å for N, 0.4 Å for C and 0.5 Å for Si", "hse06_gap_eV": 5.77, "r2scan_rvv10_gap_without_spin_orbit_coupling_eV": 4.9, "spin_orbit_coupling_included": false, "bare_ionisation_energy_eV": 7.69, "bare_electron_affinity_eV": 1.92}, "film": {"formula": "Mg2Sn", "space_group": "Fm-3m", "lattice_lengths_A": [6.737, 6.737, 6.737], "face": "(111)", "cells_in_the_ending": 1, "outer_planes_before_relaxing": "Mg, Sn at 1.0 Å, Mg at 1.9 Å", "on_the_relaxed_bare_face": "each element's outermost atom lies at a depth of 0.0 Å for Mg and 0.6 Å for Sn", "note": "The lattice lengths are the unstrained crystal's, and the bare levels the strained film's.", "hse06_gap_eV": 0.04, "r2scan_rvv10_gap_without_spin_orbit_coupling_eV": 0.2, "spin_orbit_coupling_included": true, "bare_ionisation_energy_eV": 3.33, "bare_electron_affinity_eV": 3.29}, "fit": "5 cells of Mg₂Sn(111) on 3 of Si₂CN₄(100), with [10-1] along [001], in 101.1 Å² and 237 atoms; the film is strained by +1.5% and +1.3% in the plane and −0.5% along its normal", "values": {"valence_offset_eV": 2.99, "conduction_offset_eV": -2.74, "work_of_separation_J_per_m2": 1.02, "shortest_distance_across_A": 1.98, "interface_dipole_eV": -1.37, "alignment": "straddling (type I), with the lower conduction edge in Mg₂Sn and the higher valence edge in Mg₂Sn"}, "standard_errors": {}, "definitions": {"valence_offset_eV": "The film's valence edge less the substrate's.", "conduction_offset_eV": "The film's conduction edge less the substrate's.", "work_of_separation_J_per_m2": "The energy to part the interface into two relaxed slabs, with the film still strained.", "shortest_distance_across_A": "The shortest distance between an atom of the substrate and one of the film.", "interface_dipole_eV": "How far joining raises the film's levels against the substrate's, from where a common vacuum level puts them."}, "search": ["the learned potential PET-MAD, with D3's dispersion, relaxed 32 placings, and has a work of separation of 1.11 J/m² for this one", "Si₂CN₄ ends, before relaxing and in one cell of its face, in SiN, CN₂ at 0.7 Å, SiN at 1.3 Å, SiN at 2.8 Å", "Mg₂Sn ends, before relaxing and in one cell of its face, in Mg, Sn at 1.0 Å, Mg at 1.9 Å"], "other_endings": [], "bonding": "shortest distance across 1.98 Å (Mg–N, the film's atom first); contacts within 1.17 times their covalent radii and 0.7 Å of both atoms' shortest: Mg–N 5.9 per nm² at 1.98–2.26 Å, Sn–Si 3.0 per nm² at 2.73–2.87 Å", "structure": {"cell_A": [[4.835, 0.0, 0.0], [-2.418, 20.905, 0.0], [0.0, 0.0, 53.76]], "symbols": "N Si N C N Si N N Si N C N Si N N Si N C N Si N N Si N C N Si N N Si N C N Si N N Si N C N Si N N Si N C N Si N N Si N C N Si N N Si N C N Si N N Si N C N Si N N Si N C N Si N N Si N C N Si N N Si N C N Si N N Si N C N Si N N Si N C N Si N N Si N C N Si N N Si N C N Si N N Si N C N Si N N Si N C N Si N N Si N C N Si N N Si N C N Si N Mg Sn Mg Mg Sn Mg Mg Sn Mg Mg Sn Mg Mg Sn Mg Mg Sn Mg Mg Sn Mg Mg Sn Mg Mg Sn Mg Mg Sn Mg Mg Sn Mg Mg Sn Mg Mg Sn Mg Mg Sn Mg Mg Sn Mg Mg Sn Mg Mg Sn Mg Mg Sn Mg Mg Sn Mg Mg Sn Mg Mg Sn Mg Mg Sn Mg Mg Sn Mg Mg Sn Mg Mg Sn Mg Mg Sn Mg Mg Sn Mg Mg Sn Mg Mg Sn Mg Mg Sn Mg", "substrate_atoms": 147, "positions_from_the_learned_potential_A": [[-0.73, 16.62, 6.75], [2.61, 16.27, 7.24], [1.89, 14.77, 7.17], [2.13, 13.57, 7.2], [-0.15, 19.36, 7.24], [-0.02, 17.73, 7.76], [1.66, 17.43, 8.04], [-0.74, 17.68, 9.38], [2.42, 18.04, 9.5], [2.15, 19.7, 9.68], [-0.22, 13.9, 9.98], [-0.23, 15.07, 10.27], [0.0, 16.72, 10.61], [1.67, 17.13, 10.77], [-0.74, 17.1, 12.12], [2.42, 16.75, 12.27], [2.14, 15.13, 12.66], [2.18, 13.94, 12.8], [-0.27, 19.71, 12.94], [0.01, 18.09, 13.32], [1.68, 17.74, 13.48], [-0.74, 17.74, 14.84], [2.42, 18.09, 15.0], [2.14, 19.71, 15.38], [-0.24, 13.94, 15.52], [-0.27, 15.13, 15.66], [0.01, 16.75, 16.05], [1.68, 17.1, 16.2], [-0.74, 17.1, 17.56], [2.42, 16.75, 17.72], [2.14, 15.13, 18.1], [2.18, 13.94, 18.24], [-0.27, 19.71, 18.39], [0.01, 18.09, 18.77], [1.68, 17.74, 18.92], [-0.78, 17.72, 20.28], [2.39, 18.07, 20.44], [2.15, 19.7, 20.83], [-0.25, 13.93, 21.03], [-0.37, 15.11, 21.26], [-0.09, 16.76, 21.52], [1.59, 17.08, 21.62], [-0.89, 17.22, 23.03], [2.28, 16.82, 23.17], [2.18, 15.07, 23.44], [2.46, 13.94, 23.7], [-0.12, 19.92, 23.24], [-0.07, 18.36, 24.05], [1.48, 17.76, 24.3], [4.1, 2.68, 6.75], [2.61, 2.33, 7.24], [1.89, 0.84, 7.17], [-0.29, 20.54, 7.2], [-0.15, 5.42, 7.24], [-0.02, 3.79, 7.76], [1.66, 3.5, 8.04], [4.1, 3.74, 9.38], [2.42, 4.1, 9.5], [2.15, 5.76, 9.68], [2.2, 20.87, 9.98], [4.61, 1.13, 10.27], [0.0, 2.79, 10.61], [1.67, 3.19, 10.77], [4.1, 3.17, 12.12], [2.42, 2.82, 12.27], [2.14, 1.2, 12.66], [2.18, 0.0, 12.8], [-0.27, 5.77, 12.94], [0.01, 4.15, 13.32], [1.68, 3.8, 13.48], [4.1, 3.8, 14.84], [2.42, 4.15, 15.0], [2.14, 5.77, 15.38], [4.59, 0.0, 15.52], [4.56, 1.2, 15.66], [0.01, 2.82, 16.05], [1.68, 3.17, 16.2], [4.1, 3.17, 17.56], [2.42, 2.82, 17.72], [2.14, 1.2, 18.1], [2.18, 0.0, 18.24], [-0.27, 5.77, 18.39], [0.01, 4.15, 18.77], [1.68, 3.8, 18.92], [4.07, 3.79, 20.29], [2.4, 4.15, 20.44], [2.13, 5.76, 20.91], [2.13, 20.88, 21.02], [4.46, 1.16, 21.26], [-0.06, 2.8, 21.51], [1.63, 3.12, 21.61], [4.0, 3.21, 23.03], [2.31, 2.98, 23.17], [1.95, 1.35, 23.79], [2.15, 0.17, 23.47], [4.16, 5.79, 24.12], [-0.08, 4.11, 24.3], [1.58, 4.03, 24.27], [1.68, 9.65, 6.75], [0.19, 9.3, 7.24], [-0.53, 7.8, 7.17], [-0.29, 6.6, 7.2], [2.27, 12.39, 7.24], [2.4, 10.76, 7.76], [-0.75, 10.46, 8.04], [1.68, 10.71, 9.38], [0.0, 11.07, 9.5], [-0.27, 12.73, 9.68], [2.2, 6.93, 9.98], [2.19, 8.1, 10.27], [2.42, 9.76, 10.61], [-0.75, 10.16, 10.77], [1.68, 10.14, 12.12], [0.01, 9.78, 12.27], [-0.27, 8.16, 12.66], [-0.24, 6.97, 12.8], [2.14, 12.74, 12.94], [2.42, 11.12, 13.32], [-0.74, 10.77, 13.48], [1.68, 10.77, 14.84], [0.01, 11.12, 15.0], [-0.27, 12.74, 15.38], [2.18, 6.97, 15.52], [2.14, 8.16, 15.66], [2.42, 9.78, 16.05], [-0.74, 10.14, 16.2], [1.68, 10.14, 17.56], [0.01, 9.78, 17.72], [-0.27, 8.16, 18.1], [-0.24, 6.97, 18.24], [2.14, 12.74, 18.39], [2.42, 11.12, 18.77], [-0.74, 10.77, 18.92], [1.75, 10.76, 20.31], [0.08, 11.13, 20.42], [-0.19, 12.75, 20.84], [2.25, 6.96, 21.01], [2.3, 8.15, 21.16], [2.57, 9.79, 21.5], [-0.58, 10.1, 21.62], [1.89, 10.18, 23.06], [0.23, 9.71, 23.1], [0.1, 7.94, 23.29], [-0.26, 6.88, 23.69], [2.83, 12.83, 24.12], [2.8, 11.04, 24.33], [-0.47, 10.42, 24.42], [-1.26, 11.08, 47.01], [1.16, 9.68, 46.4], [3.58, 8.29, 45.32], [1.16, 9.68, 43.43], [3.58, 8.29, 42.44], [-1.26, 11.08, 41.48], [3.58, 8.29, 39.53], [-1.26, 11.08, 38.57], [1.16, 9.69, 37.61], [-1.26, 11.08, 35.66], [1.16, 9.69, 34.7], [3.58, 8.29, 33.74], [1.16, 9.69, 31.78], [3.58, 8.29, 30.83], [3.49, 11.02, 29.95], [3.3, 8.17, 27.91], [2.86, 10.99, 27.08], [0.44, 9.76, 26.11], [1.16, 6.89, 47.01], [3.57, 5.5, 46.4], [1.16, 4.11, 45.32], [3.58, 5.5, 43.43], [1.16, 4.11, 42.44], [1.16, 6.9, 41.48], [1.16, 4.11, 39.53], [1.16, 6.9, 38.57], [3.58, 5.5, 37.61], [1.16, 6.9, 35.66], [3.58, 5.5, 34.7], [1.16, 4.11, 33.74], [3.58, 5.51, 31.78], [1.16, 4.11, 30.83], [1.12, 6.93, 29.86], [1.23, 4.3, 27.96], [0.92, 7.02, 27.03], [2.52, 5.48, 25.37], [3.58, 2.71, 47.01], [1.16, 1.32, 46.4], [1.16, 20.83, 45.32], [1.16, 1.32, 43.43], [1.16, 20.84, 42.44], [3.58, 2.72, 41.48], [1.16, 20.84, 39.53], [3.58, 2.72, 38.57], [1.16, 1.32, 37.61], [3.58, 2.72, 35.66], [1.16, 1.32, 34.7], [1.16, 20.83, 33.74], [1.16, 1.32, 31.78], [1.16, 20.84, 30.83], [3.63, 2.73, 29.78], [1.42, 20.84, 27.62], [3.88, 2.96, 26.73], [1.5, 1.58, 25.86], [-1.26, 19.44, 47.01], [1.16, 18.04, 46.4], [-1.25, 16.65, 45.32], [1.16, 18.05, 43.43], [-1.26, 16.65, 42.44], [-1.26, 19.44, 41.48], [-1.26, 16.65, 39.53], [-1.26, 19.44, 38.57], [1.16, 18.05, 37.61], [-1.26, 19.44, 35.66], [1.16, 18.05, 34.7], [-1.26, 16.65, 33.74], [1.16, 18.05, 31.78], [-1.26, 16.65, 30.83], [-1.17, 19.42, 29.73], [-1.14, 16.51, 27.95], [-0.91, 19.37, 26.62], [1.53, 17.84, 26.27], [1.16, 15.26, 47.01], [-1.26, 13.86, 46.4], [1.16, 12.47, 45.32], [-1.25, 13.87, 43.43], [1.16, 12.47, 42.44], [1.16, 15.26, 41.48], [1.16, 12.47, 39.53], [1.16, 15.26, 38.57], [-1.26, 13.87, 37.61], [1.16, 15.26, 35.66], [-1.26, 13.87, 34.7], [1.16, 12.47, 33.74], [-1.26, 13.87, 31.78], [1.16, 12.47, 30.83], [1.18, 15.25, 29.84], [0.76, 12.52, 28.02], [1.1, 15.11, 26.99], [-1.42, 13.7, 26.08]], "relaxed_positions_A": [[-0.73, 16.62, 6.75], [2.61, 16.27, 7.24], [1.89, 14.77, 7.17], [2.13, 13.57, 7.2], [-0.15, 19.36, 7.24], [-0.02, 17.73, 7.76], [1.66, 17.43, 8.04], [-0.74, 17.68, 9.38], [2.42, 18.04, 9.5], [2.15, 19.7, 9.68], [-0.22, 13.9, 9.98], [-0.23, 15.07, 10.27], [0.0, 16.72, 10.61], [1.67, 17.13, 10.77], [-0.74, 17.1, 12.12], [2.42, 16.75, 12.27], [2.14, 15.13, 12.66], [2.18, 13.94, 12.8], [-0.27, 19.71, 12.94], [0.01, 18.09, 13.32], [1.68, 17.74, 13.48], [-0.74, 17.74, 14.84], [2.42, 18.09, 15.0], [2.14, 19.71, 15.38], [-0.24, 13.94, 15.52], [-0.27, 15.13, 15.66], [0.01, 16.75, 16.05], [1.68, 17.1, 16.2], [-0.74, 17.1, 17.56], [2.42, 16.75, 17.72], [2.14, 15.13, 18.1], [2.18, 13.94, 18.24], [-0.27, 19.71, 18.39], [0.01, 18.09, 18.77], [1.68, 17.74, 18.92], [-0.78, 17.72, 20.28], [2.39, 18.08, 20.45], [2.14, 19.71, 20.81], [-0.26, 13.95, 21.01], [-0.38, 15.12, 21.23], [-0.08, 16.77, 21.53], [1.6, 17.09, 21.63], [-0.88, 17.23, 23.02], [2.29, 16.82, 23.19], [2.18, 15.08, 23.43], [2.47, 13.94, 23.67], [-0.09, 19.92, 23.23], [-0.06, 18.36, 24.06], [1.49, 17.76, 24.32], [4.1, 2.68, 6.75], [2.61, 2.33, 7.24], [1.89, 0.84, 7.17], [-0.29, 20.54, 7.2], [-0.15, 5.42, 7.24], [-0.02, 3.79, 7.76], [1.66, 3.5, 8.04], [4.1, 3.74, 9.38], [2.42, 4.1, 9.5], [2.15, 5.76, 9.68], [2.2, 20.87, 9.98], [4.61, 1.13, 10.27], [0.0, 2.79, 10.61], [1.67, 3.19, 10.77], [4.1, 3.17, 12.12], [2.42, 2.82, 12.27], [2.14, 1.2, 12.66], [2.18, 0.0, 12.8], [-0.27, 5.77, 12.94], [0.01, 4.15, 13.32], [1.68, 3.8, 13.48], [4.1, 3.8, 14.84], [2.42, 4.15, 15.0], [2.14, 5.77, 15.38], [4.59, 0.0, 15.52], [4.56, 1.2, 15.66], [0.01, 2.82, 16.05], [1.68, 3.17, 16.2], [4.1, 3.17, 17.56], [2.42, 2.82, 17.72], [2.14, 1.2, 18.1], [2.18, 0.0, 18.24], [-0.27, 5.77, 18.39], [0.01, 4.15, 18.77], [1.68, 3.8, 18.92], [4.07, 3.8, 20.29], [2.4, 4.15, 20.45], [2.12, 5.78, 20.87], [2.12, 20.9, 21.01], [4.46, 1.18, 21.22], [-0.06, 2.81, 21.52], [1.63, 3.14, 21.62], [4.01, 3.2, 23.03], [2.31, 2.97, 23.19], [1.93, 1.35, 23.78], [2.16, 0.18, 23.44], [4.15, 5.78, 24.08], [-0.09, 4.1, 24.33], [1.59, 4.03, 24.3], [1.68, 9.65, 6.75], [0.19, 9.3, 7.24], [-0.53, 7.8, 7.17], [-0.29, 6.6, 7.2], [2.27, 12.39, 7.24], [2.4, 10.76, 7.76], [-0.75, 10.46, 8.04], [1.68, 10.71, 9.38], [0.0, 11.07, 9.5], [-0.27, 12.73, 9.68], [2.2, 6.93, 9.98], [2.19, 8.1, 10.27], [2.42, 9.76, 10.61], [-0.75, 10.16, 10.77], [1.68, 10.14, 12.12], [0.01, 9.78, 12.27], [-0.27, 8.16, 12.66], [-0.24, 6.97, 12.8], [2.14, 12.74, 12.94], [2.42, 11.12, 13.32], [-0.74, 10.77, 13.48], [1.68, 10.77, 14.84], [0.01, 11.12, 15.0], [-0.27, 12.74, 15.38], [2.18, 6.97, 15.52], [2.14, 8.16, 15.66], [2.42, 9.78, 16.05], [-0.74, 10.14, 16.2], [1.68, 10.14, 17.56], [0.01, 9.78, 17.72], [-0.27, 8.16, 18.1], [-0.24, 6.97, 18.24], [2.14, 12.74, 18.39], [2.42, 11.12, 18.77], [-0.74, 10.77, 18.92], [1.75, 10.77, 20.31], [0.07, 11.13, 20.43], [-0.21, 12.76, 20.81], [2.24, 6.98, 20.99], [2.3, 8.17, 21.13], [2.57, 9.8, 21.52], [-0.58, 10.11, 21.63], [1.89, 10.17, 23.07], [0.23, 9.7, 23.12], [0.1, 7.94, 23.28], [-0.26, 6.87, 23.66], [2.82, 12.82, 24.08], [2.8, 11.03, 24.37], [-0.47, 10.41, 24.44], [-1.29, 11.05, 47.01], [1.12, 9.66, 46.4], [3.55, 8.27, 45.32], [1.13, 9.66, 43.43], [3.54, 8.27, 42.44], [-1.29, 11.06, 41.48], [3.54, 8.27, 39.53], [-1.29, 11.06, 38.57], [1.13, 9.66, 37.61], [-1.29, 11.06, 35.66], [1.13, 9.66, 34.7], [3.54, 8.27, 33.74], [1.12, 9.67, 31.79], [3.54, 8.27, 30.83], [3.47, 10.99, 30.01], [3.2, 8.15, 27.9], [2.8, 11.01, 27.1], [0.39, 9.72, 26.16], [1.12, 6.87, 47.01], [3.54, 5.48, 46.4], [1.13, 4.09, 45.32], [3.55, 5.48, 43.43], [1.13, 4.09, 42.44], [1.13, 6.88, 41.48], [1.12, 4.09, 39.53], [1.13, 6.88, 38.57], [3.54, 5.48, 37.61], [1.12, 6.88, 35.66], [3.54, 5.48, 34.7], [1.13, 4.09, 33.74], [3.54, 5.48, 31.79], [1.13, 4.09, 30.83], [1.08, 6.93, 29.86], [1.23, 4.29, 27.96], [0.81, 6.97, 27.02], [2.5, 5.55, 25.36], [3.54, 2.69, 47.01], [1.12, 1.3, 46.4], [1.13, 20.81, 45.32], [1.13, 1.3, 43.43], [1.13, 20.81, 42.44], [3.54, 2.7, 41.48], [1.12, 20.82, 39.53], [3.54, 2.7, 38.57], [1.13, 1.3, 37.61], [3.54, 2.7, 35.66], [1.13, 1.3, 34.7], [1.13, 20.81, 33.74], [1.12, 1.3, 31.79], [1.13, 20.81, 30.83], [3.59, 2.76, 29.8], [1.41, 20.87, 27.56], [3.83, 2.95, 26.73], [1.44, 1.55, 25.87], [-1.29, 19.42, 47.01], [1.12, 18.02, 46.4], [-1.29, 16.63, 45.32], [1.13, 18.03, 43.43], [-1.29, 16.63, 42.44], [-1.29, 19.42, 41.48], [-1.29, 16.63, 39.53], [-1.29, 19.42, 38.57], [1.13, 18.03, 37.61], [-1.29, 19.42, 35.66], [1.13, 18.03, 34.7], [-1.29, 16.63, 33.74], [1.12, 18.03, 31.79], [-1.29, 16.63, 30.83], [-1.22, 19.37, 29.79], [-1.2, 16.46, 27.95], [-0.93, 19.37, 26.6], [1.49, 17.8, 26.31], [1.12, 15.24, 47.01], [-1.3, 13.84, 46.4], [1.13, 12.45, 45.32], [-1.29, 13.85, 43.43], [1.13, 12.45, 42.44], [1.13, 15.24, 41.48], [1.12, 12.45, 39.53], [1.13, 15.24, 38.57], [-1.29, 13.85, 37.61], [1.12, 15.24, 35.66], [-1.29, 13.85, 34.7], [1.13, 12.45, 33.74], [-1.29, 13.85, 31.79], [1.13, 12.45, 30.83], [1.14, 15.22, 29.86], [0.66, 12.5, 28.01], [1.06, 15.1, 26.98], [-1.46, 13.7, 26.08]], "largest_force_eV_per_A": 0.044}, "notes_on_the_results": {"warnings": ["r²SCAN all but closes Mg₂Sn's gap, so its edges are less sure.", "The joined cell has rearranged, moving an atom of Mg in Mg₂Sn by 1.2 Å, and another search could end elsewhere."]}, "run_times": ["structure search with the learned potential PET-MAD and D3 (237 atoms): 709 s on 16 vCPUs (AMD EPYC).", "r²SCAN+rVV10 potentials and edges of a bulk crystal in our DFT code, 2 runs (3 to 14 atoms): 4 to 5 s each on 16 vCPUs (AMD EPYC).", "HSE06 band edges of a bulk crystal in our DFT code, 2 runs (3 to 14 atoms): 6 to 16 s each on 16 vCPUs (AMD EPYC).", "r²SCAN+rVV10 relaxation of a slab in our DFT code, 3 runs (90 to 237 atoms): 141 to 2,488 s each on 16 vCPUs (AMD EPYC, Intel Xeon).", "r²SCAN+rVV10 single point of a slab in our DFT code, 3 runs (90 to 237 atoms): 75 to 697 s each on 16 vCPUs (AMD EPYC)."]}